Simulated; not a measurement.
{"property": "segregation of a dopant, solute or vacancy to a planar fault", "host": "ZrN", "host_structure": "rock-salt", "fault": "coherent twin boundary through the cations on (1 1 1)", "guest": "Ni on a site of Zr", "series": ["Guests on sites of Zr at the coherent twin boundary through the cations on (1 1 1) in rock-salt ZrN"], "definition": "A segregation energy is that of the cell with the guest at a site, less that with it at the reference, 8.0 Å from the fault's middle. A negative one means that the fault binds the guest. The crystal is mirrored across the boundary.", "method": "r²SCAN, with plane waves and PAW, in a fixed periodic cell of 252 sites, in which the faults lie 19 Å apart and the guest 9.7 Å from its images. The learned potential PET-MAD, which knows no charge, relaxed 12 starts, with the guest or its neighbours pushed off each site. r²SCAN relaxed every atom, from each ideal site and from a form off it, keeping each start's symmetry. The plane waves faded out smoothly about a cutoff of 510 eV, with Gaussian smearing of 0.2 eV, and energies are taken to zero width. It was relaxed on 3×3×1 k-points, and its energy is on 8×8×2. The DFT code's search for lower electronic states ran on each final structure, on the coarser mesh, and included magnetic ones. PBEsol and RPBE repeated the main sites as single points on r²SCAN's structures, at 480 and 480 eV. The structures were scaled by 0.993 for PBEsol and 1.007 for RPBE, which brings the pure host to that functional's own volume. There is no spin–orbit coupling, and no vibration or temperature. Neighbours are listed out to 2.80 Å, or to 1.22 times the nearest one's distance if that is more. The ideal sites, and any forms of the potential's, were relaxed both from a moment of 2 μB on the guest and from none. The guest was also pushed 0.3 Å and relaxed again, at the twin's own site along the normal and both ways in the plane, and at the farthest site along the normal.", "known_errors": "These segregation energies haven't been checked against measurements. Wider or longer cells, or denser k-meshes, moved the energies of ten substitutional solutes in nonmagnetic elemental metals by 0.005 eV (5%) on average, and at most by 0.02. Larger cells weren't tried in compounds. A search with three times the starts and no symmetry changed one of 13 cases drawn at random, none of them an interstitial, by over 0.01 eV. That was Ni in TiN, by 0.06, which can leave its site in several directions. A metal's expansion is an estimate, corrected by the finer mesh's stress and a guessed stiffness, and can differ by 0.05 Å from its relaxed structure's.", "doubts": ["Some of these results are doubtful; see the notes after them."], "segregation_energy_on_the_site_nearest_the_fault's_middle_eV": {"r2SCAN": 0.59, "PBEsol": 0.294, "RPBE": 0.361}, "agreement": "The methods agree on the sign. They span 0.296, or 71% of their mean size.", "lowest_site_near_the_fault": {"height_ang": -2.68, "segregation_energy_eV": {"r2SCAN": 0.18, "PBEsol": 0.125, "RPBE": 0.134}}, "sites": [{"height_ang": 0.0, "segregation_energy_eV": {"r2SCAN": 0.59, "PBEsol": 0.294, "RPBE": 0.361}, "r2SCAN": {"without_the_guest": {"neighbours_ang": "6 N at 2.339", "bader_charge_e": 1.74}, "neighbours_ang": "3 N at 2.032, 3 Zr at 2.650", "move_off_the_site_ang": 0.79, "bader_charge_e": 0.31, "segregation_on_the_coarser_mesh_eV": 0.451}}, {"height_ang": -2.68, "segregation_energy_eV": {"r2SCAN": 0.18, "PBEsol": 0.125, "RPBE": 0.134}, "r2SCAN": {"without_the_guest": {"neighbours_ang": "3 N at 2.266, 3 N at 2.285", "bader_charge_e": 2.06}, "neighbours_ang": "2 N at 1.964, 1 N at 2.134, 1 Zr at 2.520, 2 Zr at 2.689", "move_off_the_site_ang": 0.82, "bader_charge_e": 0.36, "segregation_on_the_coarser_mesh_eV": 0.206}}, {"height_ang": -5.34, "segregation_energy_eV": {"r2SCAN": -0.15}, "r2SCAN": {"without_the_guest": {"neighbours_ang": "3 N at 2.289, 3 N at 2.311", "bader_charge_e": 1.95}, "neighbours_ang": "3 N at 2.024, 3 Zr at 2.621", "move_off_the_site_ang": 0.82, "bader_charge_e": 0.36, "segregation_on_the_coarser_mesh_eV": -0.196}}, {"height_ang": -7.97, "role": "the reference", "stands_at_eV": 0.0, "r2SCAN": {"without_the_guest": {"neighbours_ang": "3 N at 2.286, 3 N at 2.297", "bader_charge_e": 1.98}, "neighbours_ang": "2 N at 2.001, 1 N at 2.031, 1 Zr at 2.599, 2 Zr at 2.626", "move_off_the_site_ang": 0.82, "bader_charge_e": 0.36}}], "change_in_the_fault's_energy_for_each_percent_of_those_sites_mJ_per_m2": {"about": "It's an estimate for dilute guests spread at random, with no segregation. One part sums the energies on the 3 atomic planes of Zr nearest the fault, and is uncertain by about 7.9, from the reference alone. The other is from the fault's own stress, as each per cent changes the lattice by −0.009%, taken as alike along all axes.", "r2SCAN": 16.2, "its_parts": {"from_the_sites": 16.7, "from_the_lattice": -0.5}}, "relaxation_volume_at_the_reference_from_the_cell's_pressure_r2SCAN_ang3": -0.7, "clean_fault_r2SCAN": {"energy_mJ_per_m2": 43.8, "expansion_along_the_normal_ang": 0.08, "volume_for_each_site_ang3": 12.1}, "perfect_crystal_r2SCAN": {"space_group": "Fm-3m (225)", "unstrained_cell_to_which_the_indices_refer": {"a_ang": 4.586, "b_ang": 4.586, "c_ang": 4.586, "alpha": 90.0, "beta": 90.0, "gamma": 90.0}, "bulk_modulus_at_fixed_shape_and_sites_GPa": 262}, "structures_r2SCAN": {"about": "The atoms are those nearest the guest, in Å from it, with z along the fault's normal.", "cell_ang": [[9.729, 0.0, 0.0], [-4.864, 8.425, 0.0], [0.0, 0.0, 37.212]], "at_a_height_of_0.0_ang": ["Ni 0.000 0.000 0.000", "N -1.678 -0.969 -0.611", "N 0.000 1.938 -0.611", "N 1.678 -0.969 -0.611", "Zr 1.616 0.933 -1.881", "Zr 0.000 -1.866 -1.881", "Zr -1.616 0.933 -1.881", "N -1.696 -0.979 2.255", "N 0.000 1.958 2.255", "N 1.696 -0.979 2.255", "N 0.000 0.000 -3.222", "Zr 1.585 2.809 0.807", "Zr -1.641 -2.777 0.807", "Zr 3.225 -0.032 0.807", "Zr 1.641 -2.777 0.807", "Zr -3.225 -0.032 0.807", "Zr -1.585 2.809 0.807", "N 3.222 1.860 -0.599", "N 0.000 -3.720 -0.599", "N -3.222 1.860 -0.599", "Zr 1.587 0.916 3.425", "Zr 0.000 -1.832 3.425", "Zr -1.587 0.916 3.425", "Zr 3.257 -1.881 -1.911", "Zr 0.000 3.761 -1.911", "Zr -3.257 -1.881 -1.911"], "at_the_reference": ["Ni 0.000 0.000 0.000", "N -1.688 -0.196 -1.058", "N 1.688 -0.196 -1.058", "N 0.000 -1.149 1.675", "Zr 0.000 -1.121 -2.345", "Zr -1.619 -2.044 0.312", "Zr 1.619 -2.044 0.312", "N 0.000 2.725 -1.056", "N 1.677 1.750 1.682", "N -1.677 1.750 1.682", "N 0.000 -3.027 -1.027", "Zr 1.585 1.688 -2.295", "Zr -1.585 1.688 -2.295", "Zr 3.186 0.767 0.327", "Zr -3.186 0.767 0.327", "Zr -1.597 -0.138 2.883", "Zr 1.597 -0.138 2.883", "N 0.000 0.748 -3.647", "N 3.239 -1.117 1.614", "N -3.239 -1.117 1.614", "Zr 1.589 3.511 0.314", "Zr -1.589 3.511 0.314", "Zr 0.000 2.599 2.886", "Zr 3.257 -1.131 -2.379", "Zr -3.257 -1.131 -2.379", "Zr 0.000 -3.030 2.960"]}, "notes_on_the_results": {"doubts": ["The two farthest sites differ by 0.150 eV, or 25% of the largest energy near the fault, so the reference is that uncertain.", "The guest lies 0.82 Å off its site at the reference, and not every direction was tried at each site. "]}, "run_times": ["r²SCAN relaxation of the perfect crystal, in the DFT code (2 atoms): 22 s on 8 vCPUs (AMD EPYC).", "a search of a boundary's structures on the learned potential PET-MAD (28 atoms): 44 s on 16 vCPUs (Intel Xeon).", "r²SCAN relaxation of a fault, with single points of it and of the perfect crystal, in the DFT code (28 atoms): 509 s on 16 vCPUs (AMD EPYC).", "a search of a guest's sites and forms on the learned potential PET-MAD (252 atoms): 127 s on 16 vCPUs (AMD EPYC).", "r²SCAN runs of the wide cell without a guest, in the DFT code, 2 runs (252 atoms): 171 to 936 s each on 16 vCPUs (AMD EPYC).", "r²SCAN relaxation and single point of a guest at one site, in the DFT code, 16 runs (252 atoms): 1,335 to 4,165 s each on 32 vCPUs (AMD EPYC).", "r²SCAN relaxation and single point of a guest at one site, in the DFT code, 4 runs (252 atoms): 106 to 148 s each on one H100.", "PBEsol search for the perfect crystal's volume, in the DFT code (2 atoms): 23 s on 8 vCPUs (Intel Xeon).", "PBEsol single points on r²SCAN's structures, in the DFT code, 3 runs (252 atoms): 50 to 51 s each on one H100.", "RPBE search for the perfect crystal's volume, in the DFT code (2 atoms): 23 s on 8 vCPUs (Intel Xeon).", "RPBE single points on r²SCAN's structures, in the DFT code, 2 runs (252 atoms): 51 s each on one H100.", "RPBE single points on r²SCAN's structures, in the DFT code (252 atoms): 3,163 s on 16 vCPUs (AMD EPYC 9755)."]}